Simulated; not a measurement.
{"formula": "Ba3CaGe2O6", "space_group": "P-3m1", "property": "band gap", "method": {"name": "HSE06, without phonons or spin–orbit coupling, but for the values that name the coupling", "program": "dft", "known_error": "In our tests on 31 oxides and halides of Zn, Cd, Ga, In, Ge, Sn or Sb, HSE06's gap was nearly always narrower than the measured one, by 0.55 eV on average."}, "structure": {"cell": {"a": 5.935, "c": 6.988}, "sites": [["Ba", "1a", 0, 0, 0], ["Ba", "2d", "1/3", "2/3", 0.357], ["Ca", "1b", 0, 0, 0.5], ["Ge", "2d", "1/3", "2/3", 0.8306], ["O", "6i", 0.1782, 0.8218, 0.6976]], "relaxed_in": "r²SCAN", "starting_structure": "a guess, made by putting other elements into another crystal's structure, and relaxing or resizing it with learned potentials"}, "values": {"band_gap_eV": 3.0, "gap_type": "indirect", "valence_top_at": "Γ", "conduction_bottom_at": "A", "least_direct_gap_eV": 3.11, "least_direct_gap_at": "Γ", "band_gap_with_spin_orbit_eV": 3.0}, "ground_state": {"method": "r²SCAN", "program": "dft", "energy_above_hull_meV_per_atom": 0, "band_gap_eV": 2.49, "magnetic_order": "none"}, "notes_on_the_results": {"notes": ["Spin–orbit coupling doesn't change the gap in r²SCAN on this structure, and so is taken not to change HSE06's."]}, "run_times": {"this_property": ["HSE06 single point with band energies (12 atoms, 4×4×4 k-mesh, bands at 2 k-points): 25 s on 16 vCPUs (AMD EPYC).", "r²SCAN+SOC single point with band energies (12 atoms, 4×4×4 k-mesh, with a search for the band edges over many further k-points): 11 s on 16 vCPUs (AMD EPYC).", "Together these used 9.6 vCPU-minutes.", "Of these, the runs added for a study of the band edges with spin–orbit coupling (methods run: r²SCAN+SOC) used 2.9 vCPU-minutes.", "A calculation may also rest on runs that weren't added for it."]}}